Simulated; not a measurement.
{"formula": "Na2USiO6", "space_group": "P4_2/m", "property": "Bader charges", "method": {"name": "r²SCAN, with Bader's analysis of the density", "program": "our DFT code", "known_error": "In our tests on over 100 crystals, our DFT code's and VASP's mean charges of an element differed by 0.01 e in the median, and by about 0.3 e at most, in perchlorates, where our DFT code's match a calculation with all the electrons."}, "notes": ["Sites are numbered by element in the order of the structure's list, and are given only where an element's atoms differ by 0.05 e or more.", "A Bader charge is not an oxidation state: in a salt it's usually smaller, and in an alloy it also counts how the atoms share the space.", "Our own script averages the atoms' charges, and gives any maximum of the density on a bond between two like atoms of a non-metal or metalloid to those atoms.", "The values leave out spin–orbit coupling.", "The remaining notes are on the crystal's structure and ground state.", "Where empty 5f levels set the gap, that in r²SCAN can be far narrower than a hybrid functional's, and we haven't tested it against measurement.", "With spin–orbit coupling a gap in r²SCAN is usually too narrow, so it needn't be nearer the real one than the gap without."], "values": {"mean_charges_e": {"Na": 0.9, "U": 3.07, "Si": 3.3, "O": -1.36}, "charges_of_unlike_sites_e": {"O1": -1.05, "O2": -1.52}, "mean_basin_volumes_Å3": {"Na": 8.9, "U": 14.6, "Si": 2.9, "O": 16.5}}, "structure": {"cell": {"a": 5.335, "c": 9.427}, "sites": [["Na", "2c", 0, 0.5, 0], ["Na", "2e", 0, 0, 0.25], ["U", "2d", 0, 0.5, 0.5], ["Si", "2f", 0.5, 0.5, 0.25], ["O", "4j", 0.1927, 0.1516, 0], ["O", "8k", 0.2828, 0.3546, 0.3424]], "relaxed_in": "r²SCAN", "starting_structure": "a guess, made by putting other elements into another crystal's structure, and relaxing or resizing it with learned potentials"}, "ground_state": {"method": "r²SCAN", "program": "our DFT code", "energy_above_hull_meV_per_atom": 0, "magnetic_order": "none"}, "run_times": {"this_property": ["Our DFT code, r²SCAN single point with Bader charges (20 atoms, 150 k-points): 41 s on 4 vCPUs (Intel Xeon)."]}}